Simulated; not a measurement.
{"material": "Fd-3m Gd₂Sn₂O₇(110) on P4₂/nmc ZrO₂(100)", "family": "junctions of semiconductors and insulators", "design": {"substrate": "ZrO2 P4_2/nmc", "film": "Gd2Sn2O7", "fit": 1}, "method": "One abrupt interface between two stoichiometric slabs in vacuum, at 0 K, with the film strained to the substrate. Indices are on the axes of each space group's standard setting. Each crystal was relaxed beforehand in r²SCAN+rVV10 in VASP. The learned potential PET-MAD ranked its faces and endings, and with D3 chose the arrangement, and but for magnetic metals and some other magnets set the film's thinning and inner displacements and each slab's far face, which DFT holds as they are. r²SCAN+rVV10 in our DFT code (PAW, 480 eV, dipole correction) relaxed up to 6 Å on each side of the interface, and the same atoms of each slab alone, for up to three pairs of endings. The values are those of the pair with the highest work of separation less the cost of its two cuts, which is the potential's less what the bare slabs gain in DFT. Band edges are those of the unstrained bulk crystals in HSE06, plus any spin–orbit shift from r²SCAN in VASP, lined up by the atoms' potentials in each slab's middle, and followed to the interface along any field there.", "check_against_measurements": {"summary": "The valence offsets were compared with published measurements on 103 pairs, whatever face was measured, and the conduction offsets on 40, many of them derived from measured gaps. They were 0.91 and 0.93 eV off (root mean square). Half of the valence offsets were within 0.38 eV, but 19 missed by over 1 eV, and the worst by 3.9 eV. Sorted afterwards, those with a face that is said to be made neutral by a partly filled plane, or with a warning of a field, did no better than predicting no change, and those with a gap of over 6 eV were about 1.2 eV off. The work and the dipole are unchecked. About a fifth of the library was added after this comparison: most of its magnets, ordered alloys and semimetals, every crystal of over 24 atoms, and those with Pr, Nd or a noble gas.", "properties": {"valence offset": {"bar": "missed, with a mean error in a change of 0.92 eV, against a bar of 0.35 and 1.76 for predicting no change", "least_change_taken_as_resolved": "0.95 eV"}, "conduction offset": {"bar": "missed, with a mean error in a change of 0.70 eV, against a bar of 0.35 and 1.42 for predicting no change", "least_change_taken_as_resolved": "0.95 eV"}}}, "known_limit": "Where our DFT code holds a lanthanide's 4f shell in the core, it uses pslibrary's PAW files with an added f projector. That projector was set by agreement with VASP, so a repeat in VASP isn't wholly independent.", "warnings": ["The 4f electrons of Gd are held in the core, as for a trivalent atom, by pslibrary's PAW files with an added f projector that was set by agreement with VASP.", "Nothing tests how far the two crystals would react in time, or whether this interface could be grown. Other faces, endings or oxygen contents can give very different values."], "caution": "Some of these results are doubtful; see the notes after them.", "substrate": {"formula": "ZrO2", "space_group": "P4_2/nmc", "lattice_lengths_A": [3.596, 3.596, 5.201], "face": "(100)", "cells_in_the_ending": 1, "outer_planes_before_relaxing": "ZrO₂, ZrO₂ at 1.8 Å", "on_the_relaxed_bare_face": "each element's outermost atom lies at a depth of 0.0 Å for O and 0.3 Å for Zr", "hse06_gap_eV": 5.69, "r2scan_rvv10_gap_without_spin_orbit_coupling_eV": 4.58, "spin_orbit_coupling_included": true, "bare_ionisation_energy_eV": 7.11, "bare_electron_affinity_eV": 1.42}, "film": {"formula": "Gd2Sn2O7", "space_group": "Fd-3m", "lattice_lengths_A": [10.43, 10.43, 10.43], "face": "(110)", "cells_in_the_ending": 1, "outer_planes_before_relaxing": "GdSnO₂, O₂ at 0.6 Å, Gd₂Sn₂O₆ at 2.1 Å (the cut goes through a plane of Gd₂Sn₂O₄, and leaves it partly filled, with GdSnO₂)", "on_the_relaxed_bare_face": "each element's outermost atom lies at a depth of 0.0 Å for O, 0.3 Å for Gd and 0.3 Å for Sn", "note": "The lattice lengths are the unstrained crystal's, and the bare levels the strained film's.", "hse06_gap_eV": 4.56, "r2scan_rvv10_gap_without_spin_orbit_coupling_eV": 3.6, "spin_orbit_coupling_included": true, "bare_ionisation_energy_eV": 7.13, "bare_electron_affinity_eV": 2.57}, "fit": "1 cell of Gd₂Sn₂O₇(110) on 4 of ZrO₂(100), with [1-10] along [010], in 74.8 Å² and 242 atoms; the film is strained by −0.3% and −2.5% in the plane and +1.2% along its normal", "values": {"valence_offset_eV": -0.26, "conduction_offset_eV": -1.4, "work_of_separation_J_per_m2": 1.75, "shortest_distance_across_A": 2.01, "interface_dipole_eV": -0.25, "alignment": "staggered (type II), with the lower conduction edge in Gd₂Sn₂O₇ and the higher valence edge in ZrO₂"}, "standard_errors": {}, "definitions": {"valence_offset_eV": "The film's valence edge less the substrate's.", "conduction_offset_eV": "The film's conduction edge less the substrate's.", "work_of_separation_J_per_m2": "The energy to part the interface into two relaxed slabs, with the film still strained.", "shortest_distance_across_A": "The shortest distance between an atom of the substrate and one of the film.", "interface_dipole_eV": "How far joining raises the film's levels against the substrate's, from where a common vacuum level puts them."}, "search": ["the learned potential PET-MAD, with D3's dispersion, relaxed 32 placings, and has a work of separation of 1.80 J/m² for this one", "ZrO₂ ends, before relaxing and in one cell of its face, in ZrO₂, ZrO₂ at 1.8 Å", "Gd₂Sn₂O₇ ends, before relaxing and in one cell of its face, in GdSnO₂, O₂ at 0.6 Å, Gd₂Sn₂O₆ at 2.1 Å (the cut goes through a plane of Gd₂Sn₂O₄, and leaves it partly filled, with GdSnO₂)", "the potential has no spin, and was given Y in place of Gd"], "other_endings": [], "bonding": "shortest distance across 2.01 Å (Sn–O, the film's atom first); contacts within 1.17 times their covalent radii and 0.7 Å of both atoms' shortest: Sn–O 1.3 per nm² at 2.01 Å, O–Zr 5.3 per nm² at 2.14–2.62 Å, Gd–O 2.7 per nm² at 2.24–2.32 Å", "structure": {"cell_A": [[7.192, 0.0, 0.0], [0.0, 10.402, 0.0], [0.0, 0.0, 51.84]], "symbols": "Zr O O Zr O O Zr O O Zr O O Zr O O Zr O O Zr O O Zr O O Zr O O Zr O O Zr O O Zr O O Zr O O Zr O O Zr O O Zr O O Zr O O Zr O O Zr O O Zr O O Zr O O Zr O O Zr O O Zr O O Zr O O Zr O O Zr O O Zr O O Zr O O Zr O O Zr O O Zr O O Zr O O Zr O O Zr O O Zr O O Zr O O Zr O O Zr O O Zr O O Zr O O Zr O O Zr O O Zr O O O O Gd Sn O O Gd Gd Sn Sn O O O O O O O O O O Gd Gd Sn Sn O O O O Gd Gd Sn Sn O O O O O O O O O O Gd Gd Sn Sn O O O O Gd Gd Sn Sn O O O O O O O O O O Gd Gd Sn Sn O O O O Gd Gd Sn Sn O O O O O O O O O O Gd Gd Sn Sn O O O O Gd Gd Sn Sn O O O O O O O O Gd Sn O O", "substrate_atoms": 132, "positions_from_the_learned_potential_A": [[7.19, 2.11, 6.91], [1.8, 0.98, 6.57], [1.8, 3.43, 6.63], [1.8, 9.96, 8.18], [0.0, 0.75, 8.43], [7.19, 3.39, 8.46], [0.0, 2.55, 10.4], [1.8, 1.6, 10.4], [1.8, 4.19, 10.24], [1.8, 0.0, 12.08], [0.0, 1.04, 12.08], [0.0, 3.64, 12.08], [0.0, 2.6, 13.88], [1.8, 1.56, 13.88], [1.8, 4.16, 13.88], [1.8, 0.0, 15.68], [0.0, 1.04, 15.68], [0.0, 3.64, 15.68], [0.0, 2.6, 17.48], [1.8, 1.56, 17.48], [1.8, 4.16, 17.48], [1.8, 0.0, 19.28], [0.0, 1.04, 19.28], [0.0, 3.64, 19.28], [7.19, 2.63, 21.04], [1.8, 1.57, 21.12], [1.8, 4.19, 21.1], [1.8, 10.33, 22.85], [7.13, 1.0, 22.88], [0.02, 3.57, 22.9], [0.01, 2.38, 24.53], [1.8, 1.33, 24.49], [1.8, 3.78, 24.8], [7.19, 7.31, 6.91], [1.8, 6.18, 6.57], [1.8, 8.63, 6.63], [1.8, 4.76, 8.18], [0.0, 5.95, 8.43], [7.19, 8.59, 8.46], [0.0, 7.75, 10.4], [1.8, 6.8, 10.4], [1.8, 9.39, 10.24], [1.8, 5.2, 12.08], [0.0, 6.24, 12.08], [0.0, 8.84, 12.08], [0.0, 7.8, 13.88], [1.8, 6.76, 13.88], [1.8, 9.36, 13.88], [1.8, 5.2, 15.68], [0.0, 6.24, 15.68], [0.0, 8.84, 15.68], [0.0, 7.8, 17.48], [1.8, 6.76, 17.48], [1.8, 9.36, 17.48], [1.8, 5.2, 19.28], [0.0, 6.24, 19.28], [0.0, 8.84, 19.28], [0.01, 7.74, 21.01], [1.8, 6.79, 20.98], [1.8, 9.38, 21.02], [1.8, 5.03, 23.17], [7.18, 6.13, 22.91], [0.04, 8.79, 22.82], [7.18, 7.67, 24.53], [1.8, 6.62, 24.68], [1.79, 9.22, 24.6], [3.6, 2.11, 6.91], [5.39, 0.98, 6.57], [5.39, 3.43, 6.63], [5.39, 9.96, 8.18], [3.6, 0.75, 8.43], [3.59, 3.39, 8.46], [3.6, 2.55, 10.4], [5.39, 1.6, 10.4], [5.39, 4.19, 10.24], [5.39, 0.0, 12.08], [3.6, 1.04, 12.08], [3.6, 3.64, 12.08], [3.6, 2.6, 13.88], [5.39, 1.56, 13.88], [5.39, 4.16, 13.88], [5.39, 0.0, 15.68], [3.6, 1.04, 15.68], [3.6, 3.64, 15.68], [3.6, 2.6, 17.48], [5.39, 1.56, 17.48], [5.39, 4.16, 17.48], [5.39, 0.0, 19.28], [3.6, 1.04, 19.28], [3.6, 3.64, 19.28], [3.6, 2.62, 21.04], [5.39, 1.6, 21.01], [5.39, 4.19, 21.12], [5.39, 10.27, 22.9], [3.65, 1.0, 22.88], [3.57, 3.57, 22.9], [3.58, 2.38, 24.53], [5.39, 1.26, 24.76], [5.4, 3.75, 24.74], [3.6, 7.31, 6.91], [5.39, 6.18, 6.57], [5.39, 8.63, 6.63], [5.39, 4.76, 8.18], [3.6, 5.95, 8.43], [3.59, 8.59, 8.46], [3.6, 7.75, 10.4], [5.39, 6.8, 10.4], [5.39, 9.39, 10.24], [5.39, 5.2, 12.08], [3.6, 6.24, 12.08], [3.6, 8.84, 12.08], [3.6, 7.8, 13.88], [5.39, 6.76, 13.88], [5.39, 9.36, 13.88], [5.39, 5.2, 15.68], [3.6, 6.24, 15.68], [3.6, 8.84, 15.68], [3.6, 7.8, 17.48], [5.39, 6.76, 17.48], [5.39, 9.36, 17.48], [5.39, 5.2, 19.28], [3.6, 6.24, 19.28], [3.6, 8.84, 19.28], [3.59, 7.74, 21.01], [5.39, 6.8, 20.98], [5.39, 9.38, 21.06], [5.39, 5.03, 23.16], [3.6, 6.13, 22.91], [3.55, 8.79, 22.82], [3.61, 7.67, 24.53], [5.39, 6.58, 24.72], [5.39, 9.11, 24.57], [0.1, 8.81, 45.27], [3.49, 8.81, 45.27], [5.39, 10.16, 44.96], [1.8, 9.92, 44.99], [3.25, 0.98, 44.81], [0.34, 0.98, 44.81], [3.61, 7.56, 43.22], [7.17, 7.56, 43.22], [3.5, 2.28, 43.27], [0.09, 2.28, 43.27], [5.39, 9.07, 43.16], [1.79, 6.39, 43.12], [1.8, 3.3, 43.39], [5.39, 1.89, 43.76], [1.8, 9.22, 43.13], [5.39, 6.13, 43.29], [3.4, 1.04, 41.68], [3.86, 3.66, 41.8], [6.92, 3.66, 41.8], [0.2, 1.04, 41.68], [1.8, 5.01, 41.48], [5.39, 10.03, 41.23], [1.8, 10.16, 41.36], [5.39, 5.0, 41.54], [0.26, 8.87, 41.06], [6.92, 6.24, 41.07], [3.86, 6.24, 41.07], [3.34, 8.87, 41.06], [7.19, 2.35, 39.54], [3.59, 2.35, 39.54], [7.19, 7.55, 39.54], [3.59, 7.55, 39.54], [1.8, 3.67, 39.54], [5.39, 1.03, 39.54], [5.39, 8.49, 39.54], [1.8, 6.61, 39.54], [5.39, 4.04, 39.54], [1.8, 0.66, 39.54], [6.92, 6.26, 37.96], [0.27, 8.84, 37.96], [3.33, 8.84, 37.96], [3.86, 6.26, 37.96], [5.39, 10.15, 37.67], [1.8, 4.95, 37.67], [5.39, 4.95, 37.67], [1.8, 10.15, 37.67], [3.86, 3.64, 37.38], [3.32, 1.06, 37.38], [0.27, 1.06, 37.38], [6.92, 3.64, 37.38], [3.6, 7.55, 35.8], [7.19, 7.55, 35.8], [3.59, 2.35, 35.81], [7.19, 2.35, 35.81], [5.39, 8.87, 35.81], [1.8, 6.23, 35.8], [1.8, 3.29, 35.8], [5.39, 1.41, 35.81], [1.8, 9.24, 35.81], [5.39, 5.86, 35.8], [3.32, 1.06, 34.23], [3.87, 3.64, 34.23], [6.92, 3.64, 34.23], [0.27, 1.06, 34.23], [1.8, 4.95, 33.94], [5.39, 10.15, 33.94], [1.8, 10.15, 33.94], [5.39, 4.95, 33.94], [0.27, 8.84, 33.65], [6.92, 6.26, 33.65], [3.87, 6.26, 33.65], [3.32, 8.84, 33.65], [7.17, 2.42, 32.11], [3.62, 2.42, 32.11], [0.01, 7.52, 32.11], [3.58, 7.52, 32.11], [1.8, 3.68, 32.08], [5.39, 1.07, 32.15], [5.39, 8.46, 32.12], [1.8, 6.6, 32.12], [5.39, 4.05, 32.02], [1.8, 0.7, 32.06], [6.92, 6.23, 30.58], [0.29, 8.85, 30.57], [3.31, 8.85, 30.57], [3.86, 6.22, 30.57], [5.39, 10.03, 30.43], [1.8, 5.02, 30.14], [5.39, 5.0, 30.07], [1.8, 10.18, 30.25], [3.85, 3.67, 29.82], [3.44, 1.02, 29.93], [0.15, 1.02, 29.93], [6.94, 3.67, 29.82], [3.63, 7.59, 28.5], [7.16, 7.59, 28.5], [3.53, 2.27, 28.37], [0.06, 2.27, 28.37], [5.39, 9.13, 28.5], [1.79, 6.44, 28.56], [1.8, 3.22, 28.2], [5.39, 2.04, 27.75], [1.8, 9.39, 28.39], [5.39, 6.16, 28.35], [3.29, 1.04, 26.7], [0.31, 1.04, 26.7], [5.39, 10.17, 26.52], [1.8, 9.97, 26.46], [0.08, 8.58, 26.44], [3.51, 8.58, 26.44]], "relaxed_positions_A": [[7.19, 2.11, 6.91], [1.8, 0.98, 6.57], [1.8, 3.43, 6.63], [1.8, 9.96, 8.18], [0.0, 0.75, 8.43], [7.19, 3.39, 8.46], [0.0, 2.55, 10.4], [1.8, 1.6, 10.4], [1.8, 4.19, 10.24], [1.8, 0.0, 12.08], [0.0, 1.04, 12.08], [0.0, 3.64, 12.08], [0.0, 2.6, 13.88], [1.8, 1.56, 13.88], [1.8, 4.16, 13.88], [1.8, 0.0, 15.68], [0.0, 1.04, 15.68], [0.0, 3.64, 15.68], [0.0, 2.6, 17.48], [1.8, 1.56, 17.48], [1.8, 4.16, 17.48], [1.8, 0.0, 19.28], [0.0, 1.04, 19.28], [0.0, 3.64, 19.28], [7.18, 2.62, 21.04], [1.8, 1.56, 21.12], [1.8, 4.18, 21.11], [1.8, 10.33, 22.84], [7.14, 1.02, 22.88], [0.02, 3.59, 22.91], [0.02, 2.39, 24.53], [1.8, 1.31, 24.54], [1.8, 3.78, 24.78], [7.19, 7.31, 6.91], [1.8, 6.18, 6.57], [1.8, 8.63, 6.63], [1.8, 4.76, 8.18], [0.0, 5.95, 8.43], [7.19, 8.59, 8.46], [0.0, 7.75, 10.4], [1.8, 6.8, 10.4], [1.8, 9.39, 10.24], [1.8, 5.2, 12.08], [0.0, 6.24, 12.08], [0.0, 8.84, 12.08], [0.0, 7.8, 13.88], [1.8, 6.76, 13.88], [1.8, 9.36, 13.88], [1.8, 5.2, 15.68], [0.0, 6.24, 15.68], [0.0, 8.84, 15.68], [0.0, 7.8, 17.48], [1.8, 6.76, 17.48], [1.8, 9.36, 17.48], [1.8, 5.2, 19.28], [0.0, 6.24, 19.28], [0.0, 8.84, 19.28], [0.0, 7.74, 21.01], [1.8, 6.77, 21.01], [1.8, 9.37, 21.03], [1.8, 5.04, 23.14], [7.18, 6.15, 22.9], [0.06, 8.81, 22.82], [7.18, 7.67, 24.51], [1.8, 6.62, 24.66], [1.8, 9.22, 24.62], [3.6, 2.11, 6.91], [5.39, 0.98, 6.57], [5.39, 3.43, 6.63], [5.39, 9.96, 8.18], [3.6, 0.75, 8.43], [3.59, 3.39, 8.46], [3.6, 2.55, 10.4], [5.39, 1.6, 10.4], [5.39, 4.19, 10.24], [5.39, 0.0, 12.08], [3.6, 1.04, 12.08], [3.6, 3.64, 12.08], [3.6, 2.6, 13.88], [5.39, 1.56, 13.88], [5.39, 4.16, 13.88], [5.39, 0.0, 15.68], [3.6, 1.04, 15.68], [3.6, 3.64, 15.68], [3.6, 2.6, 17.48], [5.39, 1.56, 17.48], [5.39, 4.16, 17.48], [5.39, 0.0, 19.28], [3.6, 1.04, 19.28], [3.6, 3.64, 19.28], [3.6, 2.62, 21.04], [5.39, 1.58, 21.04], [5.39, 4.18, 21.12], [5.39, 10.29, 22.89], [3.64, 1.02, 22.88], [3.58, 3.59, 22.91], [3.58, 2.39, 24.53], [5.39, 1.27, 24.77], [5.39, 3.76, 24.74], [3.6, 7.31, 6.91], [5.39, 6.18, 6.57], [5.39, 8.63, 6.63], [5.39, 4.76, 8.18], [3.6, 5.95, 8.43], [3.59, 8.59, 8.46], [3.6, 7.75, 10.4], [5.39, 6.8, 10.4], [5.39, 9.39, 10.24], [5.39, 5.2, 12.08], [3.6, 6.24, 12.08], [3.6, 8.84, 12.08], [3.6, 7.8, 13.88], [5.39, 6.76, 13.88], [5.39, 9.36, 13.88], [5.39, 5.2, 15.68], [3.6, 6.24, 15.68], [3.6, 8.84, 15.68], [3.6, 7.8, 17.48], [5.39, 6.76, 17.48], [5.39, 9.36, 17.48], [5.39, 5.2, 19.28], [3.6, 6.24, 19.28], [3.6, 8.84, 19.28], [3.59, 7.74, 21.01], [5.39, 6.79, 20.99], [5.39, 9.37, 21.07], [5.39, 5.03, 23.15], [3.61, 6.15, 22.9], [3.54, 8.81, 22.82], [3.61, 7.67, 24.51], [5.39, 6.58, 24.73], [5.39, 9.1, 24.55], [0.1, 8.77, 45.34], [3.49, 8.77, 45.34], [5.39, 10.13, 45.03], [1.8, 9.88, 45.06], [3.25, 0.95, 44.89], [0.34, 0.95, 44.89], [3.61, 7.52, 43.3], [7.17, 7.52, 43.3], [3.5, 2.25, 43.35], [0.09, 2.25, 43.35], [5.39, 9.04, 43.23], [1.79, 6.36, 43.2], [1.8, 3.26, 43.46], [5.39, 1.85, 43.83], [1.8, 9.19, 43.21], [5.39, 6.1, 43.37], [3.4, 1.0, 41.75], [3.86, 3.62, 41.87], [6.92, 3.62, 41.87], [0.2, 1.0, 41.75], [1.8, 4.98, 41.55], [5.39, 10.0, 41.3], [1.8, 10.12, 41.44], [5.39, 4.96, 41.61], [0.26, 8.83, 41.13], [6.92, 6.2, 41.14], [3.86, 6.2, 41.14], [3.34, 8.83, 41.13], [7.19, 2.31, 39.61], [3.59, 2.32, 39.61], [7.19, 7.51, 39.61], [3.59, 7.51, 39.61], [1.8, 3.64, 39.61], [5.39, 0.99, 39.61], [5.39, 8.45, 39.61], [1.8, 6.58, 39.61], [5.39, 4.0, 39.61], [1.8, 0.63, 39.61], [6.92, 6.22, 38.03], [0.27, 8.81, 38.03], [3.33, 8.81, 38.03], [3.86, 6.22, 38.03], [5.39, 10.11, 37.75], [1.8, 4.92, 37.74], [5.39, 4.92, 37.74], [1.8, 10.11, 37.74], [3.86, 3.61, 37.46], [3.32, 1.02, 37.46], [0.27, 1.02, 37.46], [6.92, 3.61, 37.45], [3.6, 7.52, 35.88], [7.19, 7.52, 35.88], [3.59, 2.31, 35.88], [7.19, 2.31, 35.88], [5.39, 8.84, 35.88], [1.8, 6.19, 35.88], [1.8, 3.25, 35.88], [5.39, 1.38, 35.88], [1.8, 9.2, 35.88], [5.39, 5.83, 35.88], [3.32, 1.02, 34.3], [3.87, 3.6, 34.3], [6.92, 3.61, 34.3], [0.27, 1.02, 34.3], [1.8, 4.91, 34.02], [5.39, 10.12, 34.01], [1.8, 10.12, 34.01], [5.39, 4.91, 34.01], [0.27, 8.81, 33.73], [6.92, 6.22, 33.73], [3.87, 6.22, 33.72], [3.32, 8.81, 33.72], [7.17, 2.38, 32.15], [3.61, 2.38, 32.15], [0.01, 7.48, 32.17], [3.58, 7.48, 32.17], [1.8, 3.66, 32.13], [5.39, 1.03, 32.2], [5.39, 8.41, 32.18], [1.8, 6.58, 32.19], [5.39, 4.03, 32.09], [1.8, 0.64, 32.12], [6.93, 6.18, 30.64], [0.29, 8.8, 30.62], [3.3, 8.8, 30.62], [3.86, 6.18, 30.64], [5.39, 9.99, 30.48], [1.8, 4.96, 30.17], [5.39, 4.96, 30.14], [1.8, 10.13, 30.29], [3.86, 3.62, 29.88], [3.43, 0.99, 29.98], [0.17, 0.99, 29.98], [6.93, 3.62, 29.88], [3.63, 7.56, 28.51], [7.16, 7.56, 28.52], [3.53, 2.24, 28.42], [0.06, 2.24, 28.42], [5.39, 9.09, 28.52], [1.8, 6.38, 28.55], [1.8, 3.19, 28.29], [5.39, 2.02, 27.81], [1.8, 9.37, 28.42], [5.39, 6.09, 28.42], [3.28, 1.03, 26.75], [0.31, 1.03, 26.75], [5.39, 10.17, 26.53], [1.8, 9.96, 26.48], [0.08, 8.57, 26.45], [3.51, 8.57, 26.45]], "largest_force_eV_per_A": 0.039}, "notes_on_the_results": {"warnings": ["Gd₂Sn₂O₇'s bare levels, and so the dipole, are those of its partly filled plane, and may be far from a real surface's. So may the line-up, where the crystals hardly bond."]}, "run_times": ["structure search with the learned potential PET-MAD and D3 (242 atoms): 578 s on 16 vCPUs (AMD EPYC).", "r²SCAN+rVV10 potentials and edges of a bulk crystal in our DFT code (6 atoms): 4 s on 16 vCPUs (AMD EPYC).", "HSE06 band edges of a bulk crystal in our DFT code (6 atoms): 6 s on 16 vCPUs (AMD EPYC).", "r²SCAN+rVV10 potentials and edges of a bulk crystal in our DFT code (22 atoms): 8 s on 16 vCPUs (AMD EPYC).", "HSE06 band edges of a bulk crystal in our DFT code (22 atoms): 67 s on 60 vCPUs (AMD EPYC).", "r²SCAN+rVV10 relaxation of a slab in our DFT code, 2 runs (110 to 242 atoms): 400 to 3,796 s each on 16 vCPUs (Intel Xeon).", "r²SCAN+rVV10 single point of a slab in our DFT code, 2 runs (110 to 242 atoms): 214 to 1,463 s each on 16 vCPUs (Intel Xeon).", "r²SCAN+rVV10 relaxation of a slab in our DFT code (132 atoms): 96 s on 16 vCPUs (AMD EPYC).", "r²SCAN+rVV10 single point of a slab in our DFT code (132 atoms): 95 s on 16 vCPUs (Intel Xeon)."]}